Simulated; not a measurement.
{"material": "Pmn2₁ Cu₂CdSiS₄(110) on Pmc2₁ AlGaN₂(010) [wurtzite (10-10)]", "family": "junctions of semiconductors and insulators", "design": {"substrate": "AlGaN2", "film": "Cu2CdSiS4", "fit": 1}, "method": "One abrupt interface between two stoichiometric slabs in vacuum, at 0 K, with the film strained to the substrate. Indices are on the axes of each space group's standard setting. Each crystal was relaxed beforehand in r²SCAN+rVV10 in VASP. The learned potential PET-MAD ranked its faces and endings, and with D3 chose the arrangement, and but for magnetic metals and some other magnets set the film's thinning and inner displacements and each slab's far face, which DFT holds as they are. r²SCAN+rVV10 in our DFT code (PAW, 480 eV, dipole correction) relaxed up to 6 Å on each side of the interface, and the same atoms of each slab alone, for up to three pairs of endings. The values are those of the pair with the highest work of separation less the cost of its two cuts, which is the potential's less what the bare slabs gain in DFT. Band edges are those of the unstrained bulk crystals in HSE06, plus any spin–orbit shift from r²SCAN in VASP, lined up by the atoms' potentials in each slab's middle, and followed to the interface along any field there.", "check_against_measurements": {"summary": "The valence offsets were compared with published measurements on 103 pairs, whatever face was measured, and the conduction offsets on 40, many of them derived from measured gaps. They were 0.91 and 0.93 eV off (root mean square). Half of the valence offsets were within 0.38 eV, but 19 missed by over 1 eV, and the worst by 3.9 eV. Sorted afterwards, those with a face that is said to be made neutral by a partly filled plane, or with a warning of a field, did no better than predicting no change, and those with a gap of over 6 eV were about 1.2 eV off. The work and the dipole are unchecked. About a fifth of the library was added after this comparison: most of its magnets, ordered alloys and semimetals, every crystal of over 24 atoms, and those with Pr, Nd or a noble gas.", "properties": {"valence offset": {"bar": "missed, with a mean error in a change of 0.92 eV, against a bar of 0.35 and 1.76 for predicting no change", "least_change_taken_as_resolved": "0.95 eV"}, "conduction offset": {"bar": "missed, with a mean error in a change of 0.70 eV, against a bar of 0.35 and 1.42 for predicting no change", "least_change_taken_as_resolved": "0.95 eV"}}}, "warnings": ["Under this face, AlGaN₂'s ordered cell has planes with unlike shares of Ga and Al, where a random alloy's are alike. So its bare levels and the values belong to this ordering and ending, and needn't be the alloy's.", "AlGaN₂ is a small ordered cell, which stands for a crystal whose mixed atoms are usually disordered. Its gap and band edges may differ from a random one's by a few tenths of an eV.", "Nothing tests how far the two crystals would react in time, or whether this interface could be grown. Other faces, endings or oxygen contents can give very different values."], "substrate": {"formula": "AlGaN2", "space_group": "Pmc2_1", "lattice_lengths_A": [3.141, 5.435, 5.088], "face": "(010)", "cells_in_the_ending": 1, "outer_planes_before_relaxing": "GaN, AlN at 0.9 Å, AlN at 2.7 Å", "on_the_relaxed_bare_face": "each element's outermost atom lies at a depth of 0.0 Å for N, 0.2 Å for Ga and 0.8 Å for Al", "hse06_gap_eV": 4.39, "r2scan_rvv10_gap_without_spin_orbit_coupling_eV": 3.55, "spin_orbit_coupling_included": true, "bare_ionisation_energy_eV": 6.84, "bare_electron_affinity_eV": 2.45}, "film": {"formula": "Cu2CdSiS4", "space_group": "Pmn2_1", "lattice_lengths_A": [7.579, 6.415, 6.223], "face": "(110)", "cells_in_the_ending": 1, "outer_planes_before_relaxing": "CdS, CuS at 0.4 Å, CuS at 1.2 Å, SiS at 1.7 Å", "on_the_relaxed_bare_face": "each element's outermost atom lies at a depth of 0.0 Å for S, 0.7 Å for Cd, 0.9 Å for Cu and 1.6 Å for Si", "note": "The lattice lengths are the unstrained crystal's, and the bare levels the strained film's.", "hse06_gap_eV": 2.36, "r2scan_rvv10_gap_without_spin_orbit_coupling_eV": 1.44, "spin_orbit_coupling_included": true, "bare_ionisation_energy_eV": 5.79, "bare_electron_affinity_eV": 3.43}, "fit": "1 cell of Cu₂CdSiS₄(110) on 4 of AlGaN₂(010), with [001] along [100], in 63.9 Å² and 208 atoms; the film is strained by +2.5% and +0.9% in the plane and −1.8% along its normal", "values": {"valence_offset_eV": 1.57, "conduction_offset_eV": -0.46, "work_of_separation_J_per_m2": 0.8, "shortest_distance_across_A": 1.94, "interface_dipole_eV": 0.52, "alignment": "straddling (type I), with the lower conduction edge in Cu₂CdSiS₄ and the higher valence edge in Cu₂CdSiS₄"}, "standard_errors": {}, "definitions": {"valence_offset_eV": "The film's valence edge less the substrate's.", "conduction_offset_eV": "The film's conduction edge less the substrate's.", "work_of_separation_J_per_m2": "The energy to part the interface into two relaxed slabs, with the film still strained.", "shortest_distance_across_A": "The shortest distance between an atom of the substrate and one of the film.", "interface_dipole_eV": "How far joining raises the film's levels against the substrate's, from where a common vacuum level puts them."}, "search": ["the learned potential PET-MAD, with D3's dispersion, relaxed 32 placings, and has a work of separation of 0.83 J/m² for this one", "AlGaN₂ ends, before relaxing and in one cell of its face, in GaN, AlN at 0.9 Å, AlN at 2.7 Å", "Cu₂CdSiS₄ ends, before relaxing and in one cell of its face, in CdS, CuS at 0.4 Å, CuS at 1.2 Å, SiS at 1.7 Å", "AlGaN₂'s indices are on its ordered cell's axes, and its (010) is the (10-10) face of its parent wurtzite"], "other_endings": [], "bonding": "shortest distance across 1.94 Å (Cu–N, the film's atom first); contacts within 1.17 times their covalent radii and 0.7 Å of both atoms' shortest: Cu–N 3.1 per nm² at 1.94–1.99 Å, Cd–N 1.6 per nm² at 2.27 Å, S–Ga 3.1 per nm² at 2.43–2.44 Å, Cu–Ga 3.1 per nm² at 2.47 Å", "structure": {"cell_A": [[6.283, 0.0, 0.0], [0.0, 10.175, 0.0], [0.0, 0.0, 60.48]], "symbols": "Ga N Al N N Al N Ga Ga N Al N N Al N Ga Ga N Al N N Al N Ga Ga N Al N N Al N Ga Ga N Al N N Al N Ga Ga N Al N N Al N Ga Ga N Al N N Al N Ga Ga N Al N N Al N Ga Ga N Al N N Al N Ga Ga N Al N N Al N Ga Ga N Al N N Al N Ga Ga N Al N N Al N Ga Ga N Al N N Al N Ga Ga N Al N N Al N Ga Ga N Al N N Al N Ga Ga N Al N N Al N Ga Cd S Cu S Cu S Si S S Si S Cu S Cu S Cd Cd S Cu S Cu S Si S S Si S Cu S Cu S Cd Cd S Cu S Cu S Si S S Si S Cu S Cu S Cd Cd S Cu S Cu S Si S S Si S Cu S Cu S Cd Cd S Cu S Cu S Si S S Si S Cu S Cu S Cd", "substrate_atoms": 128, "positions_from_the_learned_potential_A": [[6.28, 0.17, 8.15], [0.0, 1.96, 7.94], [1.57, 2.53, 8.7], [1.57, 4.42, 8.81], [1.57, 1.89, 10.54], [1.57, 0.01, 10.63], [6.28, 4.5, 11.45], [6.28, 2.53, 11.47], [0.0, 0.0, 13.31], [0.0, 1.96, 13.34], [1.57, 2.54, 14.21], [1.57, 4.43, 14.25], [1.57, 1.89, 15.98], [1.57, 0.0, 16.01], [0.0, 4.51, 16.89], [0.0, 2.55, 16.92], [0.0, 0.0, 18.75], [0.0, 1.96, 18.77], [1.57, 2.54, 19.65], [1.57, 4.43, 19.68], [1.57, 1.89, 21.41], [1.57, 0.0, 21.45], [0.0, 4.51, 22.32], [0.0, 2.55, 22.35], [6.28, 10.17, 24.2], [0.0, 1.96, 24.24], [1.59, 2.54, 25.06], [1.57, 4.43, 25.07], [1.64, 1.88, 26.89], [1.55, 10.15, 26.96], [6.28, 4.41, 27.62], [0.0, 2.54, 27.53], [6.28, 5.26, 8.15], [0.0, 7.05, 7.94], [1.57, 7.62, 8.7], [1.57, 9.51, 8.81], [1.57, 6.98, 10.54], [1.57, 5.1, 10.63], [6.28, 9.59, 11.45], [6.28, 7.62, 11.47], [0.0, 5.09, 13.31], [0.0, 7.05, 13.34], [1.57, 7.63, 14.21], [1.57, 9.52, 14.25], [1.57, 6.98, 15.98], [1.57, 5.09, 16.01], [0.0, 9.6, 16.89], [0.0, 7.63, 16.92], [0.0, 5.09, 18.75], [0.0, 7.05, 18.77], [1.57, 7.63, 19.65], [1.57, 9.52, 19.68], [1.57, 6.98, 21.41], [1.57, 5.09, 21.45], [0.0, 9.6, 22.32], [0.0, 7.63, 22.35], [6.28, 5.08, 24.16], [0.0, 7.05, 24.2], [1.56, 7.67, 25.03], [1.59, 9.55, 25.13], [1.56, 6.98, 26.8], [1.55, 5.1, 26.82], [6.27, 9.58, 27.69], [0.03, 7.73, 27.74], [3.14, 0.17, 8.15], [3.14, 1.96, 7.94], [4.71, 2.53, 8.7], [4.71, 4.42, 8.81], [4.71, 1.89, 10.54], [4.71, 0.01, 10.63], [3.14, 4.5, 11.45], [3.14, 2.53, 11.47], [3.14, 0.0, 13.31], [3.14, 1.96, 13.34], [4.71, 2.54, 14.21], [4.71, 4.43, 14.25], [4.71, 1.89, 15.98], [4.71, 0.0, 16.01], [3.14, 4.51, 16.89], [3.14, 2.55, 16.92], [3.14, 0.0, 18.75], [3.14, 1.96, 18.77], [4.71, 2.54, 19.65], [4.71, 4.43, 19.68], [4.71, 1.89, 21.41], [4.71, 0.0, 21.45], [3.14, 4.51, 22.32], [3.14, 2.55, 22.35], [3.14, 10.17, 24.18], [3.15, 1.96, 24.2], [4.7, 2.54, 25.06], [4.71, 4.43, 25.09], [4.66, 1.88, 26.87], [4.7, 10.15, 26.98], [3.12, 4.61, 27.65], [3.16, 2.7, 27.76], [3.14, 5.26, 8.15], [3.14, 7.05, 7.94], [4.71, 7.62, 8.7], [4.71, 9.51, 8.81], [4.71, 6.98, 10.54], [4.71, 5.1, 10.63], [3.14, 9.59, 11.45], [3.14, 7.62, 11.47], [3.14, 5.09, 13.31], [3.14, 7.05, 13.34], [4.71, 7.63, 14.21], [4.71, 9.52, 14.25], [4.71, 6.98, 15.98], [4.71, 5.09, 16.01], [3.14, 9.6, 16.89], [3.14, 7.63, 16.92], [3.14, 5.09, 18.75], [3.14, 7.05, 18.77], [4.71, 7.63, 19.65], [4.71, 9.52, 19.68], [4.71, 6.98, 21.41], [4.71, 5.09, 21.45], [3.14, 9.6, 22.32], [3.14, 7.63, 22.35], [3.14, 5.09, 24.16], [3.15, 7.05, 24.21], [4.73, 7.66, 25.05], [4.69, 9.54, 25.14], [4.75, 6.98, 26.86], [4.71, 5.1, 26.85], [3.12, 9.58, 27.84], [3.15, 7.75, 27.5], [5.62, 1.1, 51.91], [3.25, 0.74, 52.54], [2.59, 2.68, 51.63], [0.47, 3.3, 52.13], [5.62, 7.52, 50.8], [3.51, 7.6, 51.43], [2.78, 9.52, 50.99], [0.61, 9.37, 50.9], [3.78, 4.13, 50.42], [5.92, 3.94, 50.28], [0.51, 5.87, 49.9], [2.82, 6.16, 49.82], [3.55, 0.07, 49.09], [5.86, 0.3, 49.13], [0.16, 2.51, 48.73], [2.74, 2.47, 48.7], [5.86, 6.83, 47.69], [3.32, 6.77, 47.67], [2.7, 8.97, 47.35], [0.42, 9.22, 47.34], [5.85, 3.25, 46.65], [3.57, 3.39, 46.45], [2.76, 5.36, 46.15], [0.62, 5.21, 46.03], [3.75, 10.03, 45.59], [5.9, 9.88, 45.47], [0.43, 1.67, 45.17], [2.71, 1.82, 44.98], [3.56, 6.02, 44.28], [5.85, 6.27, 44.27], [0.17, 8.47, 43.95], [2.72, 8.42, 43.9], [5.87, 2.57, 42.91], [3.31, 2.52, 42.87], [2.7, 4.73, 42.54], [0.42, 4.97, 42.54], [5.85, 9.18, 41.84], [3.57, 9.32, 41.65], [2.76, 1.11, 41.34], [0.62, 0.96, 41.22], [3.75, 5.78, 40.78], [5.9, 5.63, 40.66], [0.43, 7.6, 40.36], [2.71, 7.75, 40.17], [3.56, 1.78, 39.47], [5.85, 2.02, 39.46], [0.17, 4.22, 39.14], [2.72, 4.17, 39.09], [5.87, 8.5, 38.1], [3.31, 8.45, 38.06], [2.7, 0.48, 37.73], [0.42, 0.72, 37.73], [5.85, 4.93, 37.03], [3.57, 5.07, 36.84], [2.76, 7.04, 36.53], [0.62, 6.89, 36.41], [3.75, 1.53, 35.97], [5.9, 1.39, 35.85], [0.43, 3.36, 35.55], [2.71, 3.5, 35.36], [3.56, 7.7, 34.66], [5.85, 7.95, 34.65], [0.15, 0.03, 34.3], [2.69, 10.07, 34.32], [5.89, 4.16, 33.25], [3.32, 4.16, 33.22], [2.74, 6.42, 32.85], [0.43, 6.58, 33.03], [5.87, 0.81, 32.15], [3.59, 0.68, 32.09], [2.84, 2.62, 31.78], [0.71, 2.75, 31.35], [3.83, 7.5, 31.09], [6.04, 7.58, 31.26], [0.67, 9.4, 30.94], [2.8, 9.09, 29.74], [3.93, 3.1, 30.03], [0.12, 4.02, 29.54], [0.46, 6.34, 29.7], [3.1, 5.49, 29.73]], "relaxed_positions_A": [[6.28, 0.17, 8.15], [0.0, 1.96, 7.94], [1.57, 2.53, 8.7], [1.57, 4.42, 8.81], [1.57, 1.89, 10.54], [1.57, 0.01, 10.63], [6.28, 4.5, 11.45], [6.28, 2.53, 11.47], [0.0, 0.0, 13.31], [0.0, 1.96, 13.34], [1.57, 2.54, 14.21], [1.57, 4.43, 14.25], [1.57, 1.89, 15.98], [1.57, 0.0, 16.01], [0.0, 4.51, 16.89], [0.0, 2.55, 16.92], [0.0, 0.0, 18.75], [0.0, 1.96, 18.77], [1.57, 2.54, 19.65], [1.57, 4.43, 19.68], [1.57, 1.89, 21.41], [1.57, 0.0, 21.45], [0.0, 4.51, 22.32], [0.0, 2.55, 22.35], [6.28, 10.17, 24.21], [0.0, 1.96, 24.23], [1.59, 2.54, 25.07], [1.57, 4.42, 25.07], [1.64, 1.87, 26.9], [1.55, 10.14, 26.98], [6.28, 4.39, 27.61], [0.01, 2.53, 27.58], [6.28, 5.26, 8.15], [0.0, 7.05, 7.94], [1.57, 7.62, 8.7], [1.57, 9.51, 8.81], [1.57, 6.98, 10.54], [1.57, 5.1, 10.63], [6.28, 9.59, 11.45], [6.28, 7.62, 11.47], [0.0, 5.09, 13.31], [0.0, 7.05, 13.34], [1.57, 7.63, 14.21], [1.57, 9.52, 14.25], [1.57, 6.98, 15.98], [1.57, 5.09, 16.01], [0.0, 9.6, 16.89], [0.0, 7.63, 16.92], [0.0, 5.09, 18.75], [0.0, 7.05, 18.77], [1.57, 7.63, 19.65], [1.57, 9.52, 19.68], [1.57, 6.98, 21.41], [1.57, 5.09, 21.45], [0.0, 9.6, 22.32], [0.0, 7.63, 22.35], [6.28, 5.08, 24.17], [0.0, 7.05, 24.2], [1.56, 7.66, 25.04], [1.59, 9.54, 25.13], [1.56, 6.97, 26.79], [1.55, 5.08, 26.83], [6.28, 9.56, 27.69], [0.03, 7.71, 27.75], [3.14, 0.17, 8.15], [3.14, 1.96, 7.94], [4.71, 2.53, 8.7], [4.71, 4.42, 8.81], [4.71, 1.89, 10.54], [4.71, 0.01, 10.63], [3.14, 4.5, 11.45], [3.14, 2.53, 11.47], [3.14, 0.0, 13.31], [3.14, 1.96, 13.34], [4.71, 2.54, 14.21], [4.71, 4.43, 14.25], [4.71, 1.89, 15.98], [4.71, 0.0, 16.01], [3.14, 4.51, 16.89], [3.14, 2.55, 16.92], [3.14, 0.0, 18.75], [3.14, 1.96, 18.77], [4.71, 2.54, 19.65], [4.71, 4.43, 19.68], [4.71, 1.89, 21.41], [4.71, 0.0, 21.45], [3.14, 4.51, 22.32], [3.14, 2.55, 22.35], [3.14, 10.17, 24.18], [3.15, 1.96, 24.2], [4.7, 2.54, 25.07], [4.71, 4.43, 25.09], [4.67, 1.87, 26.87], [4.72, 10.14, 26.98], [3.12, 4.6, 27.65], [3.16, 2.68, 27.77], [3.14, 5.26, 8.15], [3.14, 7.05, 7.94], [4.71, 7.62, 8.7], [4.71, 9.51, 8.81], [4.71, 6.98, 10.54], [4.71, 5.1, 10.63], [3.14, 9.59, 11.45], [3.14, 7.62, 11.47], [3.14, 5.09, 13.31], [3.14, 7.05, 13.34], [4.71, 7.63, 14.21], [4.71, 9.52, 14.25], [4.71, 6.98, 15.98], [4.71, 5.09, 16.01], [3.14, 9.6, 16.89], [3.14, 7.63, 16.92], [3.14, 5.09, 18.75], [3.14, 7.05, 18.77], [4.71, 7.63, 19.65], [4.71, 9.52, 19.68], [4.71, 6.98, 21.41], [4.71, 5.09, 21.45], [3.14, 9.6, 22.32], [3.14, 7.63, 22.35], [3.14, 5.09, 24.17], [3.15, 7.05, 24.21], [4.73, 7.65, 25.06], [4.69, 9.53, 25.13], [4.75, 6.96, 26.84], [4.72, 5.08, 26.86], [3.13, 9.56, 27.82], [3.15, 7.7, 27.52], [5.62, 1.11, 51.98], [3.24, 0.75, 52.61], [2.58, 2.69, 51.7], [0.46, 3.31, 52.2], [5.61, 7.53, 50.86], [3.51, 7.61, 51.5], [2.77, 9.52, 51.05], [0.6, 9.38, 50.96], [3.77, 4.13, 50.49], [5.92, 3.95, 50.35], [0.5, 5.87, 49.97], [2.81, 6.16, 49.89], [3.54, 0.08, 49.16], [5.85, 0.31, 49.19], [0.16, 2.52, 48.8], [2.73, 2.48, 48.77], [5.86, 6.83, 47.76], [3.31, 6.78, 47.74], [2.7, 8.98, 47.42], [0.41, 9.22, 47.41], [5.85, 3.26, 46.71], [3.57, 3.4, 46.52], [2.75, 5.37, 46.22], [0.61, 5.22, 46.1], [3.75, 10.03, 45.66], [5.89, 9.89, 45.54], [0.42, 1.68, 45.23], [2.71, 1.83, 45.04], [3.55, 6.03, 44.34], [5.84, 6.27, 44.34], [0.16, 8.48, 44.01], [2.72, 8.43, 43.97], [5.86, 2.58, 42.97], [3.31, 2.53, 42.93], [2.7, 4.73, 42.61], [0.41, 4.98, 42.6], [5.85, 9.19, 41.9], [3.57, 9.33, 41.71], [2.75, 1.12, 41.41], [0.61, 0.97, 41.29], [3.75, 5.79, 40.85], [5.89, 5.64, 40.73], [0.42, 7.61, 40.43], [2.71, 7.76, 40.23], [3.55, 1.78, 39.53], [5.84, 2.03, 39.53], [0.16, 4.23, 39.2], [2.72, 4.18, 39.16], [5.86, 8.51, 38.16], [3.31, 8.46, 38.12], [2.7, 0.49, 37.8], [0.41, 0.73, 37.79], [5.85, 4.94, 37.1], [3.57, 5.08, 36.9], [2.75, 7.05, 36.6], [0.61, 6.9, 36.48], [3.75, 1.54, 36.04], [5.89, 1.39, 35.92], [0.42, 3.36, 35.62], [2.71, 3.51, 35.43], [3.55, 7.71, 34.72], [5.84, 7.95, 34.72], [0.14, 0.04, 34.36], [2.67, 10.08, 34.38], [5.88, 4.14, 33.31], [3.31, 4.16, 33.26], [2.69, 6.44, 32.96], [0.4, 6.57, 33.08], [5.85, 0.83, 32.21], [3.56, 0.68, 32.16], [2.81, 2.62, 31.83], [0.68, 2.75, 31.41], [3.82, 7.46, 31.18], [6.04, 7.58, 31.31], [0.61, 9.4, 30.98], [3.11, 8.94, 29.66], [3.9, 3.09, 30.06], [0.06, 4.0, 29.56], [0.41, 6.33, 29.72], [3.03, 5.5, 29.73]], "largest_force_eV_per_A": 0.07}, "run_times": ["structure search with the learned potential PET-MAD and D3 (208 atoms): 413 s on 16 vCPUs (AMD EPYC).", "r²SCAN+rVV10 potentials and edges of a bulk crystal in our DFT code, 2 runs (8 to 16 atoms): 5 to 8 s each on 16 vCPUs (AMD EPYC).", "HSE06 band edges of a bulk crystal in our DFT code, 2 runs (8 to 16 atoms): 7 to 22 s each on 16 vCPUs (AMD EPYC).", "r²SCAN+rVV10 relaxation of a slab in our DFT code, 3 runs (80 to 208 atoms): 72 to 1,804 s each on 16 vCPUs (AMD EPYC, Intel Xeon).", "r²SCAN+rVV10 single point of a slab in our DFT code, 3 runs (80 to 208 atoms): 35 to 345 s each on 16 vCPUs (Intel Xeon)."]}